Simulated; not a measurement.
{"formula": "Mg3Pd2Al", "space_group": "Fd-3m", "property": "orbital make-up of the electronic states", "method": {"name": "r²SCAN, with Löwdin's projections of the states", "program": "our DFT code", "known_error": "In our tests on 61 crystals, our DFT code and VASP agreed within 0.05 eV on a centre and 1 point on a share nine times in ten, but another choice of orbitals often changes a share by 10 to 60% of itself, and typically moves a centre by 0.1 eV, or by 0.3 for an early metal's d and 0.7 for a metal's p."}, "notes": ["Our DFT code projects the states on free atoms' orbitals, made orthogonal by Löwdin's method, and our own script averages over energy, so counts and shares are approximate.", "A shell's centre is the mean energy of the middle 80% of its filled states, over all its element's atoms, and its marks are the means around their 10% and 90% points. Its count includes its share of the bonds, so a formally empty shell has one too.", "Energies are from the Fermi level, and states are counted down to −12 eV, or −17 for Al 3p. A shell may have gaps between its marks, so its centre is a mean and needn't be a level. Weight in a distant band can pull a mark far out, and the centre too.", "Densities of states are of both spins, and are converged to about 5%, except beside narrow peaks and in dips. Those at the Fermi level are averaged over about 0.1 eV, so beside a steep edge they take in its tail."], "caution": "Some of these results are doubtful; see the notes after them.", "structure": {"origin_choice": 2, "cell": {"a": 11.836}, "sites": [["Mg", "48f", 0.4313, 0.125, 0.125], ["Pd", "32e", 0.2125, 0.2125, 0.2125], ["Al", "16c", 0, 0, 0]], "relaxed_in": "r²SCAN", "starting_structure": "a guess, made by putting other elements into another crystal's structure, and relaxing or resizing it with learned potentials"}, "values": {"filled_shells": {"Pd 4d": {"electrons_per_atom": 9.5, "centre_eV": -3.52, "lower_mark_eV": -4.9, "upper_mark_eV": -2.3}, "Al 3p": {"electrons_per_atom": 2.7, "centre_eV": -3.35, "lower_mark_eV": -5.8, "upper_mark_eV": -0.4}}, "states_at_the_fermi_level_per_eV_per_atom": 0.4, "mean_states_per_eV_per_atom_in_ranges_from_the_fermi_level": {"−1.5 to 0 eV": 0.36, "−0.3 to 0 eV": 0.43, "0 to 0.3 eV": 0.29, "0 to 1.5 eV": 0.24}, "shares_at_the_fermi_level_percent": {"Al 3p": 27, "Pd 4d": 16, "the rest": 57}, "states_at_the_fermi_level_per_eV_per_atom_of_its_element": {"Pd 4d": 0.19, "Al 3p": 0.66}}, "ground_state": {"method": "r²SCAN", "program": "our DFT code", "energy_above_hull_meV_per_atom": 0, "magnetic_order": "none"}, "notes_on_the_results": {"notes": ["Within 1.5 eV of the Fermi level the density of states, per eV and atom and averaged over about 0.1 eV, is highest (0.52) at −0.25 eV. It stays above half of that from −1.03 to +0.53 eV. Within 1.5 eV of the Fermi level it is lowest (0.15) at +1.25 eV.", "The rest of the states lies in shells that aren't named, such as most elements' outer s, or in no orbital, as between the atoms. At the Fermi level it is so large that the named shells are a poor description. Most metals' empty p shells aren't projected on, so their neighbours' counts and shares take in part of that weight."]}, "run_times": {"this_property": ["Our DFT code, r²SCAN single point with density of states (24 atoms, 5×5×5 k-mesh, 10×10×10 k-mesh for the density of states): 25 s on 16 vCPUs (AMD EPYC)."]}}